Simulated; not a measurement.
{"formula": "Ti2Ni2Al", "space_group": "P4_2/mnm", "property": "orbital make-up of the electronic states", "method": {"name": "r²SCAN, with Löwdin's projections of the states", "program": "our DFT code", "known_error": "In our tests on 61 crystals, our DFT code and VASP agreed within 0.05 eV on a centre and 1 point on a share nine times in ten, but another choice of orbitals often changes a share by 10 to 60% of itself, and typically moves a centre by 0.1 eV, or by 0.3 for an early metal's d and 0.7 for a metal's p."}, "notes": ["Our DFT code projects the states on free atoms' orbitals, made orthogonal by Löwdin's method, and our own script averages over energy, so counts and shares are approximate.", "A shell's centre is the mean energy of the middle 80% of its filled states, over all its element's atoms, and its marks are the means around their 10% and 90% points. Its count includes its share of the bonds, so a formally empty shell has one too.", "Energies are from the Fermi level, and states are counted down to −12 eV, or −17 for Ti 3d and Al 3p. A shell may have gaps between its marks, so its centre is a mean and needn't be a level. Weight in a distant band can pull a mark far out, and the centre too.", "Densities of states are of both spins, and are converged to about 5%, except beside narrow peaks and in dips. Those at the Fermi level are averaged over about 0.1 eV, so beside a steep edge they take in its tail.", "The rest of the states lies in shells that aren't named, such as most elements' outer s, or in no orbital, as between the atoms. Most metals' empty p shells aren't projected on, so their neighbours' counts and shares take in part of that weight."], "structure": {"cell": {"a": 6.712, "c": 6.113}, "sites": [["Ti", "4f", 0.1573, 0.1573, 0], ["Ti", "4g", 0.3175, 0.6825, 0], ["Ni", "8j", 0.371, 0.371, 0.2217], ["Al", "4d", 0, 0.5, 0.25]], "relaxed_in": "r²SCAN", "starting_structure": "a guess, made by putting other elements into another crystal's structure, and relaxing or resizing it with learned potentials"}, "values": {"filled_shells": {"Ti 3d": {"electrons_per_atom": 2.9, "centre_eV": -2.07, "lower_mark_eV": -4.2, "upper_mark_eV": -0.3}, "Ni 3d": {"electrons_per_atom": 8.8, "centre_eV": -2.46, "lower_mark_eV": -3.6, "upper_mark_eV": -1.2}, "Al 3p": {"electrons_per_atom": 2.6, "centre_eV": -3.01, "lower_mark_eV": -5.9, "upper_mark_eV": -0.5}}, "states_at_the_fermi_level_per_eV_per_atom": 0.62, "mean_states_per_eV_per_atom_in_ranges_from_the_fermi_level": {"−1.5 to 0 eV": 0.86, "−0.3 to 0 eV": 0.81, "0 to 0.3 eV": 0.54, "0 to 1.5 eV": 0.79}, "shares_at_the_fermi_level_percent": {"Ti 3d": 53, "Ni 3d": 20, "Al 3p": 11, "the rest": 16}, "states_at_the_fermi_level_per_eV_per_atom_of_its_element": {"Ti 3d": 0.82, "Ni 3d": 0.31, "Al 3p": 0.34}}, "ground_state": {"method": "r²SCAN", "program": "our DFT code", "energy_above_hull_meV_per_atom": 0, "magnetic_order": "none"}, "notes_on_the_results": {"notes": ["Within 1.5 eV of the Fermi level the density of states, per eV and atom and averaged over about 0.1 eV, is highest (1.51) at the upper end of that range. Within 1.5 eV of the Fermi level it is lowest (0.43) at +0.65 eV."]}, "run_times": {"this_property": ["Our DFT code, r²SCAN single point with density of states (20 atoms, 6×6×6 k-mesh, 1,100-point k-mesh for the density of states): 30 s on 16 vCPUs (AMD EPYC)."]}}